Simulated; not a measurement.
{"film": "amorphous Ga–Zn oxide (Ga:Zn = 5:1)", "defect": "one F in place of an O", "series": "F atoms in place of O in amorphous Ga–Zn oxide (Ga:Zn = 5:1), from site to site", "method": "Plane-wave PAW DFT in our DFT code, at the one k-point (¼, ¼, ¼) and at the film's own fixed lattice. r²SCAN found the structures, with the middle of a smooth cutoff at 330 eV in the searches and then at 540 eV. HSE06, DD-PBE0 and HISS are single points at those structures, at 510 eV. DD-PBE0 has 1/ε∞ = 0.309 of exact exchange, by the film's calculated ε∞, and HISS is a double range-separated hybrid. An even number of electrons was relaxed without spin, and then tested for a lower magnetic state in r²SCAN, but not in the hybrids. \"HSE06, relaxed\" is no single point, but has each structure converged again in HSE06. At each charge DFT relaxed starting structures about the site. Where a first round of those gave a form of the wanted sort, with an even number of electrons, a learned potential proposed more. The lowest form of that sort was taken, which needn't be the lowest in the cell. Where hops were searched, it then settled, step by step, into any lower minimum that it reaches with its charge kept, either over less than 0.2 eV or, if that minimum is no hop away, by a way no higher than its lowest hop. The film wasn't annealed about it. At +1 it's the ion F⁻ at the chosen O's site, or within 2.5 Å of it. At −1, r²SCAN searched for a form that traps two further electrons on metals, of which one lies within 4.2 Å of that site or of the ion. Where there is none, or the level (+1/−1) lies over the conduction edge, it's a shallow donor as far as this search shows, and any such trap is at most metastable. Its starts had the ion at or beside its site, so that form and level are for an ion that has had no time to diffuse away. Parting into a neutral vacancy and a distant ion is often lower, and is estimated apart, where both were calculated. That adds the vacancy's formation energy to that of the added ion that is its cell's lowest in r²SCAN, with no interaction or barrier. Charge 0 wasn't searched, since all three traps of one electron that we tested gave it to the band in a larger cell. A hop moves the defect by over 1.5 Å, or changes which anions are bonded to each other. It keeps its charge all the way, and in r²SCAN has a barrier back of at least 0.15 eV. Ways on which the charge leaves for a band weren't aimed at, and don't count. A move of under 2.5 Å counts only if the ion both loses a metal and gains one. Changing places with an O was hardly searched. A hop may only cross the void that it's in, and leaving that can take several times as much, so the lowest doesn't show how mobile it is. Its hops were aimed at places between the film's atoms. Most leave its own site vacant, though an O may move in. Those by way of a second vacancy, which may be far lower, weren't searched. A hop's barrier is r²SCAN's highest saddle over the start, with no zero-point energy or correction for images. Where it has several, those within 0.1 eV of that one were tested too, and some lower ones, as where its prefactor is large. Its rate adds the waiting time over any of them that lengthens the wait by a quarter or more in some method. An untested one may still be the slowest. A rate is along that one way, and counts no time in any minimum but the start. A hop's end may fall further. A single hop may be undone, so these aren't the activation energies of diffusion. Climbing-image nudged elastic bands (NEBs) ran towards the likeliest neighbouring minima. A saddle was sought at each hump, and any that converged was relaxed down both sides, until saddles, or NEBs with no hump, joined the two ends, or a few rounds had run. The lowest hops found are given, with each sort of end in turn. Rates are from harmonic transition-state theory with quantum modes and no thermal expansion, times Skodje and Truhlar's tunnelling factor for a parabolic barrier. A prefactor is one saddle's rate divided by exp(−barrier/kT), so it includes the zero-point energy, which the barrier leaves out. Every method's rate has r²SCAN's prefactor, in which any other mode within 15 cm⁻¹ of zero counts as 15. The modes are the whole cell's, at the lower cutoff. Structures and charges are r²SCAN's. A way that was still unjoined after a few rounds of NEBs was dropped, unless those put it under every joined hop, in which case more were run. In, Ga and Zn count as bonded to O, F or N within 2.65, 2.35 and 2.5 Å, and to Cl within 0.35 more. Two anions are bonded within 2.1 Å, or 2.3 with Cl. A metal's count of O leaves out an added O₂. Its bond to O is broken or made if it passes that length by 0.15 Å on both sides.", "film's_making": "The film is modelled by 8 cubic, periodic and stoichiometric cells of 174 atoms, with no surface and no hydrogen of their own. A learned potential cooled each from a melt, at 10 K/ps from 1,900 to 700 K, at no pressure. r²SCAN relaxed the cells to zero pressure, though a cube keeps a shear stress of about 1 GPa, and aged them: it put a vacancy (neutral, and +2) or a proton at each O, or a hydride beside each metal atom, relaxed, undid that and relaxed again, and kept any form that was over 0.04 eV lower with no O–O or metal–metal bond. A wider search can still find lower ones. A sputtered or ALD film isn't made so, and its structure may differ.", "known_errors": "At 14 sites of seven such defects in two compositions, r²SCAN's search was repeated with about twice the starts and paths. Two, of F and Cl in an O's place, found lower starts and hadn't ended. Of the others' 14 lowest barriers, eight stayed within 0.05 eV, and six fell, by 3 to 23%, so a lower hop is often missed. Converged again in cells four times as large, in r²SCAN at the lower cutoff, 13 barriers moved by 0.06 eV (root mean square; 4% of their mean), and one of them by about 20%. Another, which moves 26 atoms, didn't converge there. At the same structures, 94 r²SCAN barriers, none of them O₂'s, differed in VASP by 0.05 eV (root mean square; 4% of their mean), and the oxide ion's by 9%. Against the RPA at the same structures, 131 barriers of F, Cl, N₂ and the oxide ion differed by 8% in r²SCAN, 4% in HSE06, 5% in DD-PBE0 and 14% in HISS (root mean squares, over their mean of 1.3 eV). These defects' prefactors weren't tested, and nor was the harmonic approximation.", "lab_check": "We know of no measured barrier or rate that is surely this defect's, so these values are unchecked.", "cell": {"atoms": "Ga60 Zn12 O102", "side_Å": 12.78, "film's_density_g/cm³": 5.2}, "site": "cell 6, site 113 (Ga3), an O that was chosen at random, apart from its cell's others", "charges": [{"charge": "+1", "start": {"it_is": "a fluoride ion", "its_anions": [{"atom": "F", "its_metals_(and_how_many_O_each_has)": "Ga at 1.87 Å (3 O), Ga at 1.90 Å (3 O)", "Bader_charge_e": -0.78}]}, "search": "18 relaxations at neighbouring places, 16 NEBs and 16 saddles, some of which may be the same", "hops": [{"hop": "F moves to another place", "its_move_Å": 2.63, "its_metals": {"kept": "Ga", "lost": "Ga", "gained": "Ga"}, "from_its_site_at_the_start_and_the_end_Å": [0.2, 2.8], "an_O_ends_within_1_Å_of_where_it_was": true, "saddles_on_the_way": 3, "film's_change": {"furthest_move": "O by 3.05 Å", "move_over_0.5_Å": "1 O, 1 F and 4 Ga", "bonds_broken": "4 Ga–O", "bonds_made": "3 Ga–O and 1 Zn–O"}, "saddle": {"its_unstable_mode_moves_most": "O", "its_anions": [{"atom": "F", "its_metals_(and_how_many_O_each_has)": "Ga at 1.89 Å (3 O), Ga at 1.91 Å (3 O)", "Bader_charge_e": -0.79}], "moving_O's_metals": "Ga at 1.76 Å (3 O), Ga at 1.84 Å (4 O)", "atoms_within_3.5_Å_of_the_moving_O_xyz": "O 0.00 0.00 0.00; Ga -0.96 -0.01 1.48; Ga 1.70 -0.71 -0.02; O 0.98 -2.34 -0.43; F 0.49 0.60 2.53; Ga -0.22 -1.99 -1.83; O 2.35 0.58 -1.24; O -0.74 1.55 -2.17; Zn 0.53 2.61 -1.32; O 0.31 2.89 0.64; O -1.30 -1.59 2.31; Ga 1.43 2.09 1.79; O -2.36 1.09 1.77; O 0.85 -1.07 -3.06; O 3.16 -0.94 1.08", "imaginary_wavenumber_cm⁻¹": 102}, "end": {"it_is": "a fluoride ion", "its_anions": [{"atom": "F", "its_metals_(and_how_many_O_each_has)": "Ga at 1.83 Å (3 O), Ga at 2.09 Å (4 O)", "Bader_charge_e": -0.79}]}, "end_over_the_start_eV": {"r²SCAN": -0.42, "HSE06": -0.43, "DD-PBE0": -0.47, "HISS": -0.55, "HSE06, relaxed": -0.44}, "barrier_eV": {"r²SCAN": 1.24, "HSE06": 1.23, "DD-PBE0": 1.22, "HISS": 1.18, "HSE06, relaxed": 1.23}, "barrier's_range_across_methods": {"eV": 0.05, "percent_of_their_mean": 4}, "zero-point_change_eV": -0.01, "rates": {"100 °C": {"prefactor_THz": 63.0, "log10_of_the_rate_per_second": {"r²SCAN": -2.9, "HSE06": -2.8, "DD-PBE0": -2.7, "HISS": -2.2, "HSE06, relaxed": -2.9}, "range_in_decades": 0.7}, "250 °C": {"prefactor_THz": 72.0, "log10_of_the_rate_per_second": {"r²SCAN": 1.9, "HSE06": 2.0, "DD-PBE0": 2.1, "HISS": 2.5, "HSE06, relaxed": 2.0}, "range_in_decades": 0.5}, "400 °C": {"prefactor_THz": 77.0, "log10_of_the_rate_per_second": {"r²SCAN": 4.6, "HSE06": 4.7, "DD-PBE0": 4.8, "HISS": 5.0, "HSE06, relaxed": 4.6}, "range_in_decades": 0.4}}}], "barriers_of_the_other_hops_that_were_found,_in_r²SCAN_at_the_lower_cutoff_eV": [2.58, 3.14, 3.65], "notes": ["r²SCAN's search also met a minimum 0.98 eV under the start, with the defect 3.1 Å away and 17 of the atoms moved by over 0.5 Å. That may be a gain of the film's own."]}], "note_on_the_runs": "A run of rough relaxations has up to four, with the time of all and the steps of the longest.", "run_times": ["rough r²SCAN relaxations of a search, in our DFT code, 5 runs (174 atoms): 270 to 2,686 s each on 4 vCPUs (AMD EPYC, Intel Xeon).", "rough r²SCAN bands, with their saddles and descents, in our DFT code, 16 runs (174 atoms): 274 to 4,587 s each on 4 vCPUs (AMD EPYC, Intel Xeon).", "r²SCAN saddle search and single point, in our DFT code (174 atoms): 221 s on 8 vCPUs (AMD EPYC).", "single points in HSE06, DD-PBE0, HISS, with the search for lower states, in our DFT code, 2 runs (174 atoms): 39 to 46 s each on one H100.", "HSE06 saddle search and single point, in our DFT code (174 atoms): 28 s on one H100.", "r²SCAN relaxation and single point, in our DFT code (174 atoms): 460 s on 8 vCPUs (Intel Xeon).", "HSE06 relaxation and single point, in our DFT code (174 atoms): 26 s on one H100.", "the whole cell's rough r²SCAN force constants, by finite differences, in our DFT code, 2 runs (174 atoms): 223 to 257 s each on one H100."]}